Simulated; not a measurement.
{"formula": "V2S", "space_group": "P4/nmm", "property": "magnetocrystalline anisotropy and orbital moments", "method": {"name": "r²SCAN with spin–orbit coupling, in the projected form, by second variation, summed by tetrahedra", "program": "dft", "known_error": "On 20 ferromagnetic metals in our tests, given their measured structures and orders, it had the measured easy direction for 16 and the anisotropy constant within a factor of two for 10, but another order can reverse its sign. r²SCAN has no unique form for spins that can tilt. On 60 random magnets with small cells, in the DFT code but with smearing, older PAW data and coarser k-meshes, the spin–orbit part in its multicollinear form, which we trust less, differed from the projected form's by a median of 21%, and had the other sign for 6. In the projected form, second variation came within 10% of self-consistent runs for 56 of the 58 of those that had both."}, "notes": ["The anisotropy is for 0 K, and includes the dipolar energy. We haven't tested the orbital moments against measurements."], "caution": "The crystal's structure or ground state is in some doubt; see the notes after the results.", "values": {"anisotropy_constant_MJ_per_m3": -0.13, "anisotropy_energy_meV_per_magnetic_atom": -0.017, "easy_plane_at_right_angles_to": "c", "direction_is_clear_of_the_k_point_error": true, "orbital_moments_μB": {"spins along c": {"V1": -0.006, "V2": -0.005}, "spins along a": {"V1": -0.003, "V2": -0.012}}}, "structure": {"origin_choice": 2, "cell": {"a": 3.075, "c": 9.043}, "sites": [["V", "2c", 0.25, 0.25, 0.0757], ["V", "2c", 0.25, 0.25, 0.7545], ["S", "2c", 0.25, 0.25, 0.3511]], "relaxed_in": "r²SCAN+rVV10", "starting_structure": "a guess, made by putting other elements into a structure that a learned potential had relaxed, and scaling its cell"}, "ground_state": {"method": "r²SCAN+rVV10", "program": "dft", "energy_above_hull_meV_per_atom": 151, "magnetic_order": "antiferromagnetic", "kind_of_order_is_decided_in_this_method": false}, "notes_on_the_results": {"notes": ["In the calculated order, spins are parallel out to 2.57 Å, and opposed in all of the V1–V2 pairs at 2.66 Å and in all at 2.90 Å. An element's sites are numbered as they come in the structure. The real crystal's pattern can be another.", "Spin–orbit coupling is added to the collinear state by second variation. In r²SCAN the spin moments within atomic spheres are V1 ±0.35, V2 ±0.65 μB.", "The spins lie in the plane at right angles to c. Along c they cost 0.0168 meV per magnetic atom more, so K = −0.126 MJ/m³, to within about 0.013 from the k-points and how they are summed.", "In meV per magnetic atom, the energy along a less that along c is made of −0.0124 from spin–orbit coupling in second variation with smearing, −0.0011 from removing the smearing and −0.0034 from the dipolar fields between the atoms (without a sample's shape). Half the change in each element's spin–orbit energy is V −0.0145, S +0.0021. That splits what two elements cause together equally between them, and would add up to the first part if second order were exact.", "Orbital moments are means over a site's atoms, projected on orthogonalised (Löwdin) atomic orbitals, in second variation, and positive where parallel to the atom's spin.", "The dipolar part is summed over the spin density of the run without spin–orbit coupling. It leaves out each atom's field on itself, taking an atom to be all the points that lie nearest to it. With touching spheres as the atoms, it would be −0.0031 meV per magnetic atom, in place of −0.0034.", "In its projected form, r²SCAN sees the spin density only along the direction that is being tested, so a tilt of the spins away from that direction has no exchange field.", "The finest k-mesh has 1,936 points. The directions' energies are summed on it by tetrahedra, which have no smearing but converge more slowly with the k-mesh. The density, the spin and orbital moments and the elements' shares have a Gaussian smearing of 0.1 eV. The PAW data and the cutoff, of 429 eV, are the defaults of the DFT code.", "The remaining notes are on the crystal's structure and ground state.", "The magnetic order is undecided, since the lowest states are too close to rank with confidence. DFT often gives a metal weak moments that the real one lacks, so this one's may not be real."]}, "run_times": {"this_property": ["r²SCAN single point (12 atoms, 242 k-points, spin-polarised): 12 s on 4 vCPUs (Intel Xeon).", "NumPy and SciPy, dipolar sum over the spin density: 5 s on 4 vCPUs (Intel Xeon).", "r²SCAN single point with force-theorem magnetic anisotropy, continued from the converged state, 2 runs (12 atoms, 242 k-points, spin-polarised): 45 s and 2.2 min (1,936-point k-mesh for the non-self-consistent bands) on 4 vCPUs (Intel Xeon).", "Together these used 13 vCPU-minutes."]}}